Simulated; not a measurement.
{"reaction": "Ir(CH2CHCH2)(CO)3 + SiH2Cl2 → Ir(CH2CHCH2)(SiH2Cl)Cl(CO)3", "what": "Oxidative addition in the gas: the metal inserts into the Si–Cl bond of SiH2Cl2.", "abbreviations": {"CH2CHCH2": "allyl"}, "about": "One reaction of two uncharged molecules in the gas. The first is a precursor for atomic layer or chemical vapour deposition, a fragment of one or the product of its earlier exchanges, and the other a co-reactant, etchant, by-product or radical that it may meet. Such reactions run where doses overlap, and are only analogues of those on a surface. The reaction was listed by rule, so the same pair may react faster in another way, and its molecules may never have been made. Each is taken as a monomer, though some, such as BH3 and many of Al's, dimerise. Formulas show which atoms are joined, and no multiple bonds.", "method": {"program": "PySCF 2.15.1, in Gaussian basis sets with density fitting. Elements beyond Kr have scalar-relativistic core potentials, and lighter ones no relativity.", "search": "The learned potential OrbMol-v2 searched each molecule's shapes, conformers and spins. It sought the path from random guesses with the bonds half made, and by drawing the free molecules together, and followed each saddle down on both sides. Isomers of one complex are taken to interconvert freely.", "structures": "The lowest few forms of each molecule and the lowest path's saddles were relaxed in ωB97X-D3(BJ), in def2-TZVP with def2-SVP on C and H. So were that path's intermediates, and the reactants' complex and the deepest one where the potential binds them by over 34 kJ/mol, in one whole spin. That functional also gave the harmonic vibrations (by finite differences), the dipoles, the Mayer bond orders and the Hirshfeld charges, whose free atoms are spherical, spin-restricted Hartree–Fock ones.", "energies": "Single points on those structures in def2-TZVPD, with no counterpoise correction. ωB97M-V is the main method, and each molecule has the spin that is lowest in it. Open shells are unrestricted, and so is a singlet saddle, pair's complex or molecule with a partly filled d shell, where ωB97X-D3(BJ) finds that lower. Those states were tested for stability only in that functional, from which the others start. The d⁰ molecules of Cr, Ru and Os were tested too, unless a doubt says otherwise, but are taken as open shells only where all four functionals prefer that by 8 kJ/mol or more, since exact exchange favours it. Other singlet molecules are restricted and untested. r²SCAN has no exact exchange, and usually puts barriers too low. Spin–orbit coupling is left out, but for the levels of free O, OH and halogen atoms, which are from separate first-order PBE0 runs in our DFT code.", "thermal_terms": "Ideal gases at 1 bar, of rigid rotors with unscaled harmonic vibrations, each in one conformer. The entropy of modes under about 100 cm⁻¹ is damped by Grimme's formula. All the methods share these terms.", "rates": "Transition-state theory from the free reactants over each saddle, with Eckart's tunnelling. That is in series with their meeting, as hard spheres 5 Å across, and with the products' parting, by detailed balance with such a meeting (or for a single product, with its falling apart at kT/h). They're forward rates, in the limit of high pressure, with any complex in a steady state. An error of 10 kJ/mol changes one eightfold at 300 °C. The shared entropies' error can be tenfold too, and isn't in the spread."}, "known_errors": ["Against measurements on small molecules, ωB97M-V missed three of our five marks. Its reaction enthalpies are off by 7 kJ/mol on average (8%) in 27 cases with no transition metal, which passed, and by 20 (24%) in 14 with one, which missed. Its 16 rates of abstraction are off threefold on average, which passed. Its 12 other rates are off twentyfold, and their changes between like cases by 106%, which missed. The worst are its only two of transition metals: Ti(NMe2)4 with NH3 is ten million times too slow, for no known reason, and Fe(CO)4 with H2, which changes spin, 20,000 times too fast. Its 20 activation energies are off by 7 kJ/mol (42%), which missed. In that order CCSD(T), which lacks that Ti case, is off by 6%, 16%, elevenfold, eightfold and 21%. Four more cases have no calculated rate. Nearly all the rates are of silanes and germanes, and none is of Mo, W, Ru, Rh or Ir, nor of an exchange between centres, a silylation, an addition to an oxo or a transfer of O.", "In 47 random cases with a rate, most of them small, a separate search from other random starts gave one over ten times higher in 1 (2%), by 300,000 times, and over ten times lower in 2.", "DFT refines only the potential's lowest saddle for a stage, unless that fails. "], "molecules": {"Ir(CH2CHCH2)(CO)3": {"spin": "singlet", "charges_e": ["Ir +0.07"], "dipole_D": 1.85, "symmetry_number": 1}, "SiH2Cl2": {"spin": "singlet", "reacting_bonds": ["Si–Cl 2.04 Å, order 1.18"], "charges_e": ["Si +0.35"], "dipole_D": 1.23, "symmetry_number": 2}, "Ir(CH2CHCH2)(SiH2Cl)Cl(CO)3": {"spin": "singlet", "reacting_bonds": ["Ir–Si 2.38 Å, order 0.73", "Ir–Cl 2.38 Å, order 0.71"], "charges_e": ["Ir +0.10"], "dipole_D": 3.98, "symmetry_number": 1}}, "the_parted_bond_in_the_product": "Si–Cl 3.00 Å, order 0.13", "reaction_enthalpy_at_298_K_kJ_mol": {"ωB97M-V": 10.0, "PW6B95-D3(BJ)": 21.6, "PBE0-D3(BJ)": 20.9, "r²SCAN-D4": 27.6, "range": "17.6 kJ/mol, 88% of their mean size", "signs": "agree"}, "of_which_zero_point_kJ_mol": 2.8, "reaction_entropy_at_298_K_J_mol_K": -161.7, "ωB97M-V_reaction_free_energy_at_1_bar_kJ_mol": {"100 °C": 71.2, "200 °C": 88.4, "300 °C": 105.5, "400 °C": 122.5}, "paths": [{"whole_spin": "singlet", "tries": 192, "path": "The lowest found. A lower one may exist.", "stages": [{"saddle_between": "the reactants' complex and the product, by descents on the potential, whose saddle is like this one", "imaginary_mode_cm-1": "164i", "enthalpy_over_the_free_reactants_at_298_K_kJ_mol": {"ωB97M-V": 111.9, "PW6B95-D3(BJ)": 110.6, "PBE0-D3(BJ)": 111.7, "r²SCAN-D4": 112.9, "range": "2.3 kJ/mol, 2% of their mean size", "signs": "agree"}, "of_which_zero_point_kJ_mol": 1.0, "entropy_at_298_K_J_mol_K": -171.4, "parting": ["Si–Cl 2.19 Å, order 0.89"], "forming": ["Ir–Si 2.70 Å, order 0.34", "Ir–Cl 2.50 Å, order 0.32"], "charge_on_the_first_reactants_atoms_e": 0.07, "structure_Å": "Ir 0.00 0.00 0.00; C -0.45 -3.62 -1.78; H 0.03 -3.33 -2.73; H -1.19 -4.42 -1.82; C -0.12 -3.02 -0.63; H -0.63 -3.35 0.29; C 0.87 -1.91 -0.47; H 1.44 -1.78 -1.41; H 1.59 -2.16 0.31; C -0.74 1.77 0.43; O -1.19 2.78 0.67; C -1.06 -0.25 -1.68; O -1.74 -0.47 -2.56; C -0.52 -0.80 1.61; O -0.86 -1.33 2.56; Cl 1.32 1.64 2.86; Si 2.27 0.62 1.33; H 3.57 1.33 1.41; H 2.54 -0.80 1.64; Cl 2.14 0.97 -0.83"}]}], "rates": {"°C": [100, 200, 300, 400], "log10_rate_constant_cm3_per_molecule_and_s": {"ωB97M-V": [-31.1, -27.7, -25.5, -23.9], "PW6B95-D3(BJ)": [-31.0, -27.6, -25.4, -23.8], "PBE0-D3(BJ)": [-31.1, -27.7, -25.5, -23.9], "r²SCAN-D4": [-31.3, -27.8, -25.6, -24.0], "range": [0.3, 0.2, 0.2, 0.2]}, "ωB97M-V_log10_chance_per_collision": [-21.5, -18.2, -16.0, -14.4], "ωB97M-V_limited_at_300_°C_by": "a saddle", "ωB97M-V_tunnelling_factor_at_the_highest_saddle": [1.0, 1.0, 1.0, 1.0]}, "doubts": ["A single product has to lose its energy in collisions, so at a reactor's low pressure the rate can be far lower, or the product may fall apart in another way."], "run_times": ["search over shapes, conformers and spins, with the learned potential OrbMol-v2, 3 runs (5 to 20 atoms): 13 to 273 s each on 4 vCPUs (AMD EPYC, Intel Xeon).", "ωB97X-D3(BJ) relaxations and vibrations, and single points in four functionals, in PySCF (15 atoms): 1,408 s on 8 vCPUs (AMD EPYC).", "ωB97X-D3(BJ) relaxations and vibrations, and single points in four functionals, in PySCF (5 atoms): 66 s on 4 vCPUs (AMD EPYC).", "ωB97X-D3(BJ) relaxations and vibrations, and single points in four functionals, in PySCF (20 atoms): 5,171 s on 16 vCPUs (AMD EPYC).", "search for a reaction's path, with the learned potential OrbMol-v2, 2 runs (20 atoms): 725 to 950 s each on 16 vCPUs (AMD EPYC).", "ωB97X-D3(BJ) saddle search and vibrations, and single points in four functionals, in PySCF (20 atoms): 2,212 s on 16 vCPUs (AMD EPYC)."]}